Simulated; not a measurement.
{"material": "R-3m Ba₂NF(0001) on P-3m1 La₂O₃(0001)", "family": "junctions of semiconductors and insulators", "design": {"substrate": "La2O3", "film": "Ba2NF", "fit": 1}, "method": "One abrupt interface between two stoichiometric slabs in vacuum, at 0 K, with the film strained to the substrate. Indices are on the axes of each space group's standard setting. Each crystal was relaxed beforehand in r²SCAN+rVV10 in VASP. The learned potential PET-MAD ranked its faces and endings, and with D3 chose the arrangement, and but for magnetic metals and some other magnets set the film's thinning and inner displacements and each slab's far face, which DFT holds as they are. r²SCAN+rVV10 in our DFT code (PAW, 480 eV, dipole correction) relaxed up to 6 Å on each side of the interface, and the same atoms of each slab alone, for up to three pairs of endings. The values are those of the pair with the highest work of separation less the cost of its two cuts, which is the potential's less what the bare slabs gain in DFT. Band edges are those of the unstrained bulk crystals in HSE06, plus any spin–orbit shift from r²SCAN in VASP, lined up by the atoms' potentials in each slab's middle, and followed to the interface along any field there.", "check_against_measurements": {"summary": "The valence offsets were compared with published measurements on 103 pairs, whatever face was measured, and the conduction offsets on 40, many of them derived from measured gaps. They were 0.91 and 0.93 eV off (root mean square). Half of the valence offsets were within 0.38 eV, but 19 missed by over 1 eV, and the worst by 3.9 eV. Sorted afterwards, those with a face that is said to be made neutral by a partly filled plane, or with a warning of a field, did no better than predicting no change, and those with a gap of over 6 eV were about 1.2 eV off. The work and the dipole are unchecked. About a fifth of the library was added after this comparison: most of its magnets, ordered alloys and semimetals, every crystal of over 24 atoms, and those with Pr, Nd or a noble gas.", "properties": {"valence offset": {"bar": "missed, with a mean error in a change of 0.92 eV, against a bar of 0.35 and 1.76 for predicting no change", "least_change_taken_as_resolved": "0.95 eV"}, "conduction offset": {"bar": "missed, with a mean error in a change of 0.70 eV, against a bar of 0.35 and 1.42 for predicting no change", "least_change_taken_as_resolved": "0.95 eV"}}}, "known_limit": "Our DFT code often warns that a k-mesh, which is shifted off Γ, lacks the crystal's symmetry. For 107 bulk crystals with that warning, the HSE06 gaps were within 0.1 eV of VASP's. Its effect on the slabs is untested.", "warnings": ["Nothing tests how far the two crystals would react in time, or whether this interface could be grown. Other faces, endings or oxygen contents can give very different values."], "caution": "Some of these results are doubtful; see the notes after them.", "substrate": {"formula": "La2O3", "space_group": "P-3m1", "lattice_lengths_A": [3.924, 3.924, 6.077], "face": "(0001)", "cells_in_the_ending": 1, "outer_planes_before_relaxing": "O, La at 0.7 Å, O at 2.1 Å", "on_the_relaxed_bare_face": "each element's outermost atom lies at a depth of 0.0 Å for O and 0.6 Å for La", "hse06_gap_eV": 5.27, "r2scan_rvv10_gap_without_spin_orbit_coupling_eV": 4.18, "spin_orbit_coupling_included": true, "bare_ionisation_energy_eV": 6.37, "bare_electron_affinity_eV": 1.09}, "film": {"formula": "Ba2NF", "space_group": "R-3m", "lattice_lengths_A": [3.977, 3.977, 19.709], "face": "(0001)", "cells_in_the_ending": 2, "outer_planes_before_relaxing": "F, Ba₂ at 1.8 Å", "on_the_relaxed_bare_face": "each element's outermost atom lies at a depth of 0.0 Å for F, 1.3 Å for Ba and 2.7 Å for N", "note": "The lattice lengths are the unstrained crystal's, and the bare levels the strained film's.", "hse06_gap_eV": 1.84, "r2scan_rvv10_gap_without_spin_orbit_coupling_eV": 1.1, "spin_orbit_coupling_included": true, "bare_ionisation_energy_eV": 3.42, "bare_electron_affinity_eV": 1.58}, "fit": "2 cells of Ba₂NF(0001) on 2 of La₂O₃(0001), with [11-20] along [11-20], in 26.7 Å² and 62 atoms; the film is strained by −1.3% and −1.3% in the plane and +1.2% along its normal", "values": {"valence_offset_eV": 3.02, "conduction_offset_eV": -0.42, "work_of_separation_J_per_m2": 0.92, "shortest_distance_across_A": 2.36, "interface_dipole_eV": 0.07, "alignment": "straddling (type I), with the lower conduction edge in Ba₂NF and the higher valence edge in Ba₂NF"}, "standard_errors": {}, "definitions": {"valence_offset_eV": "The film's valence edge less the substrate's.", "conduction_offset_eV": "The film's conduction edge less the substrate's.", "work_of_separation_J_per_m2": "The energy to part the interface into two relaxed slabs, with the film still strained.", "shortest_distance_across_A": "The shortest distance between an atom of the substrate and one of the film.", "interface_dipole_eV": "How far joining raises the film's levels against the substrate's, from where a common vacuum level puts them."}, "search": ["the learned potential PET-MAD, with D3's dispersion, relaxed 32 placings, and has a work of separation of 1.05 J/m² for this one", "La₂O₃ ends, before relaxing and in one cell of its face, in O, La at 0.7 Å, O at 2.1 Å", "Ba₂NF(0001) is made neutral by a partly filled outer plane, and ends, before relaxing and in 2 cells of its face, in F, Ba₂ at 1.8 Å"], "other_endings": [], "bonding": "shortest distance across 2.36 Å (F–La, the film's atom first); contacts within 1.17 times their covalent radii and 0.7 Å of both atoms' shortest: F–La 3.7 per nm² at 2.36 Å, Ba–O 7.5 per nm² at 2.97–3.19 Å", "structure": {"cell_A": [[3.924, 0.0, 0.0], [0.0, 6.797, 0.0], [0.0, 0.0, 57.6]], "symbols": "O La O La O O La O La O O La O La O O La O La O O La O La O O La O La O F Ba Ba N N Ba Ba F F Ba Ba N N Ba Ba F F Ba Ba N N Ba Ba F F Ba Ba N N Ba Ba F", "substrate_atoms": 30, "positions_from_the_learned_potential_A": [[3.92, 2.26, 6.74], [1.96, 1.13, 7.37], [0.0, 0.01, 8.91], [3.92, 2.26, 10.4], [1.96, 1.13, 11.07], [-0.0, 2.27, 12.84], [1.96, 1.13, 13.5], [0.0, 0.0, 14.99], [-0.0, 2.27, 16.48], [1.96, 1.13, 17.14], [0.0, 2.26, 18.92], [1.96, 1.14, 19.55], [0.01, 0.03, 21.18], [0.01, 2.27, 22.48], [1.97, 1.27, 23.41], [1.96, 5.66, 6.74], [3.92, 4.53, 7.37], [1.96, 3.4, 8.91], [1.96, 5.66, 10.4], [0.0, 4.53, 11.07], [1.96, 5.66, 12.84], [3.92, 4.53, 13.5], [1.96, 3.4, 14.99], [1.96, 5.66, 16.48], [3.92, 4.53, 17.14], [1.96, 5.67, 18.94], [3.92, 4.53, 19.58], [1.96, 3.36, 21.05], [1.96, 5.7, 22.66], [0.0, 4.47, 23.25], [0.01, 4.5, 50.86], [0.01, 2.28, 49.48], [1.97, 5.6, 49.56], [1.97, 3.38, 48.08], [3.92, 6.79, 47.83], [1.96, 1.1, 46.43], [0.0, 4.55, 46.49], [1.96, 5.65, 44.56], [3.92, 2.25, 44.56], [1.96, 3.38, 42.76], [3.92, 6.78, 42.76], [3.92, 4.52, 41.24], [1.96, 1.12, 41.24], [3.92, 2.25, 39.72], [1.96, 5.65, 39.72], [3.92, 6.78, 37.91], [1.96, 3.38, 37.91], [3.92, 4.52, 36.11], [1.96, 1.12, 36.11], [1.96, 5.65, 34.59], [3.92, 2.25, 34.59], [1.96, 3.38, 33.07], [3.92, 6.78, 33.07], [1.96, 1.12, 31.27], [3.92, 4.52, 31.27], [1.97, 5.65, 29.31], [3.92, 2.26, 29.38], [0.0, 6.79, 27.72], [1.95, 3.39, 28.01], [0.0, 4.5, 26.3], [1.97, 1.14, 26.3], [1.96, 5.65, 25.03]], "relaxed_positions_A": [[3.92, 2.26, 6.74], [1.96, 1.13, 7.37], [0.0, 0.01, 8.91], [3.92, 2.26, 10.4], [1.96, 1.13, 11.07], [0.0, 2.27, 12.84], [1.96, 1.13, 13.5], [0.0, 0.0, 14.99], [0.0, 2.27, 16.48], [1.96, 1.13, 17.14], [0.0, 2.27, 18.91], [1.96, 1.14, 19.57], [0.0, 0.07, 21.13], [0.0, 2.27, 22.5], [1.96, 1.25, 23.36], [1.96, 5.66, 6.74], [3.92, 4.53, 7.37], [1.96, 3.4, 8.91], [1.96, 5.66, 10.4], [0.0, 4.53, 11.07], [1.96, 5.66, 12.84], [3.92, 4.53, 13.5], [1.96, 3.4, 14.99], [1.96, 5.66, 16.48], [3.92, 4.53, 17.14], [1.96, 5.66, 18.94], [3.92, 4.52, 19.6], [1.96, 3.34, 21.02], [1.96, 5.7, 22.67], [0.0, 4.49, 23.15], [0.01, 4.49, 50.8], [0.01, 2.27, 49.42], [1.97, 5.59, 49.51], [1.97, 3.38, 48.02], [3.92, 6.78, 47.78], [1.96, 1.1, 46.38], [0.01, 4.54, 46.43], [1.96, 5.65, 44.51], [3.92, 2.25, 44.51], [1.96, 3.38, 42.7], [3.92, 6.78, 42.7], [3.92, 4.51, 41.18], [1.96, 1.11, 41.18], [3.92, 2.25, 39.67], [1.96, 5.65, 39.67], [3.92, 6.78, 37.86], [1.96, 3.38, 37.86], [3.92, 4.51, 36.06], [1.96, 1.11, 36.06], [1.96, 5.65, 34.54], [3.92, 2.25, 34.54], [1.96, 3.38, 33.02], [3.92, 6.78, 33.02], [1.96, 1.11, 31.21], [3.92, 4.51, 31.21], [1.96, 5.64, 29.35], [3.92, 2.24, 29.41], [-0.0, 6.76, 27.72], [1.96, 3.4, 28.03], [0.0, 4.49, 26.34], [1.96, 1.12, 26.33], [1.96, 5.63, 25.02]], "largest_force_eV_per_A": 0.051}, "notes_on_the_results": {"warnings": ["Ba₂NF's bare levels, and so the dipole, are those of its partly filled plane, and may be far from a real surface's. So may the line-up, where the crystals hardly bond."]}, "run_times": ["structure search with the learned potential PET-MAD and D3 (62 atoms): 93 s on 16 vCPUs (Intel Xeon).", "r²SCAN+rVV10 potentials and edges of a bulk crystal in our DFT code, 2 runs (4 to 5 atoms): 5 to 6 s each on 16 vCPUs (AMD EPYC).", "HSE06 band edges of a bulk crystal in our DFT code, 2 runs (4 to 5 atoms): 5 to 7 s each on 16 vCPUs (AMD EPYC).", "r²SCAN+rVV10 relaxation of a slab in our DFT code, 3 runs (30 to 62 atoms): 68 to 245 s each on 16 vCPUs (Intel Xeon).", "r²SCAN+rVV10 single point of a slab in our DFT code, 3 runs (30 to 62 atoms): 17 to 76 s each on 16 vCPUs (AMD EPYC, Intel Xeon)."]}